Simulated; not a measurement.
{"formula": "Zn(NO3)2", "space_group": "R-3", "property": "elastic stiffness", "method": {"name": "r²SCAN, from the stresses under strains of about 1% with the atoms relaxed, at 0 K", "program": "dft", "known_error": "In our tests of r²SCAN on semiconductors and insulators without moments, the bulk modulus was typically 6% from the measured one (167 crystals), and the shear modulus 4%, mostly too high (57)."}, "notes": ["The constants are the independent ones, in Voigt's notation, with x along a and y in the plane of a and b.", "The first three moduli are a polycrystal's, as Hill's means of Reuss's and Voigt's bounds, and they give the sound speeds and the Debye temperature. The hydrostatic bulk modulus is a single crystal's, in the limit of zero pressure. The minimum conductivity is Cahill's estimate of what vibrations alone would carry in the same solid fully disordered, at high temperature, and isn't the crystal's.", "An elastically stable crystal can still have unstable vibrations.", "The remaining notes are on the crystal's structure and ground state.", "The gap in r²SCAN is typically 20 to 30% too narrow, by our tests."], "structure": {"cell": {"a": 10.478, "c": 12.803}, "sites": [["Zn", "3a", 0, 0, 0], ["Zn", "9e", 0.5, 0, 0], ["N", "6c", 0, 0, 0.335], ["N", "18f", 0.0447, 0.2748, 0.1171], ["O", "18f", 0.0085, 0.8854, 0.6649], ["O", "18f", 0.014, 0.6373, 0.6198], ["O", "18f", 0.0322, 0.6043, 0.1427], ["O", "18f", 0.0685, 0.1692, 0.1146]], "relaxed_in": "r²SCAN", "starting_structure": "a guess, made by putting other elements into another crystal's structure, and relaxing or resizing it with learned potentials"}, "values": {"bulk_modulus_GPa": 44.8, "shear_modulus_GPa": 18.1, "young_modulus_GPa": 47.9, "poisson_ratio": 0.32, "elastically_stable": true, "elastic_constants_GPa": {"C11": 70.0, "C12": 29.9, "C13": 28.0, "C33": 94.1, "C44": 13.9, "C14": -4.3, "C15": 0.2}, "density_g_per_cm3": 3.1, "hydrostatic_bulk_modulus_GPa": 44.5, "bulk_modulus_bounds_GPa": [44.5, 45.1], "shear_modulus_bounds_GPa": [16.8, 19.4], "universal_anisotropy_index": 0.79, "bulk_over_shear_modulus": 2.47, "young_moduli_along_x_y_z_GPa": [51.6, 51.6, 78.4], "linear_compressibilities_along_x_y_z_per_TPa": [8.44, 8.44, 5.6], "longitudinal_sound_speed_km_per_s": 4.72, "transverse_sound_speed_km_per_s": 2.42, "mean_sound_speed_km_per_s": 2.71, "debye_temperature_K": 360, "minimum_lattice_thermal_conductivity_W_per_m_K": 1.1}, "ground_state": {"method": "r²SCAN", "program": "dft", "energy_above_hull_meV_per_atom": 0, "magnetic_order": "none"}, "run_times": {"this_property": ["r²SCAN relaxation in a fixed cell for the elastic constants, 5 runs (36 atoms, 54 k-points): from 16 s (4 steps) to 31 s (5 steps) on 16 vCPUs (AMD EPYC), summing to 2.2 min."]}}